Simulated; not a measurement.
{"material": "amorphous Ga₉Si₆Te₅₇.₈Se₂₇.₂", "family": "chalcogenide glasses", "design": {"Ge": 0, "As": 0, "Sb": 0, "Si": 6, "Ga": 9, "chalcogens": {"Te": 68, "Se": 32}}, "nominal_atomic_percent": {"Ga": 9, "Si": 6, "Te": 57.8, "Se": 27.2}, "method": "One small cell of this glass, which a learned potential quenched from the melt. r²SCAN-D3 in the DFT code relaxed the atoms without spin, in a cell whose volume the potential had set, and HSE06 was run on the result. A gap lies between a cell's highest filled and lowest empty levels at Γ. The gap without tail states leaves about four orbitals per hundred atoms out of each band. The formation energy is from the elements' crystals, with no correction. The quench is many orders of magnitude faster than any real melt's, and the glass has no hydrogen or pores, so a deposited film may be denser or lighter. This composition may crystallise or unmix when it is really melted. In tests r²SCAN-D3 lowered the potential's resting cells by 20 to 75 meV/atom, so the potential's structures are approximate.", "check_against_measurements": "None of these values has been checked against measurements.", "atoms_in_the_cell": {"Ga": 8, "Se": 22, "Si": 5, "Te": 47}, "shows_crystalline_order": false, "formation_energy_ev_per_atom": -0.114, "r2scan_gap_ev": 0.566, "r2scan_gap_without_tail_states_ev": 0.95, "hse06_gap_ev": 0.881, "hse06_gap_without_tail_states_ev": 1.297, "relaxation": {"converged": true, "steps": 17, "energy_change_ev": -3.002, "largest_force_left_ev_per_angstrom": 0.049}, "structure_from_the_learned_potential": {"cubic_cell_side_angstrom": 14.034, "positions_angstrom": {"Ga": [[11.221, 10.847, 11.888], [7.145, 2.208, 1.301], [11.126, 7.861, 13.849], [2.549, 3.766, 5.152], [8.224, 13.062, 9.997], [11.22, 0.449, 11.804], [1.787, 2.421, 8.398], [3.747, 9.466, 2.874]], "Se": [[6.405, 4.533, 2.117], [10.047, 7.13, 11.773], [12.344, 0.414, 13.926], [2.757, 1.437, 10.409], [13.896, 3.312, 11.735], [11.219, 10.189, 0.144], [5.047, 7.895, 1.557], [3.06, 5.746, 3.83], [5.54, 10.378, 8.931], [6.254, 2.344, 13.123], [6.187, 0.318, 2.376], [6.409, 10.328, 12.583], [3.181, 11.476, 11.618], [3.937, 2.288, 3.827], [3.282, 4.174, 0.446], [1.67, 0.654, 6.72], [4.342, 9.576, 5.198], [9.56, 12.67, 12.038], [3.002, 4.205, 7.402], [1.912, 6.009, 10.195], [6.11, 5.996, 12.592], [6.022, 13.653, 10.776]], "Si": [[4.253, 10.433, 13.337], [0.729, 1.242, 11.362], [5.355, 11.501, 10.919], [5.504, 4.289, 13.966], [4.108, 4.166, 2.585]], "Te": [[13.738, 7.308, 9.946], [6.65, 3.852, 6.482], [9.766, 2.19, 1.182], [11.211, 3.834, 6.788], [9.279, 7.55, 6.938], [10.839, 12.077, 7.254], [3.331, 8.11, 13.7], [8.026, 12.803, 1.544], [13.56, 6.264, 6.482], [11.643, 13.96, 3.423], [13.476, 6.697, 14.03], [7.515, 6.772, 4.966], [8.04, 10.956, 8.454], [9.799, 2.477, 10.978], [0.765, 13.86, 13.463], [9.305, 1.01, 8.657], [3.229, 12.836, 7.491], [9.559, 5.273, 8.495], [0.018, 2.911, 4.799], [0.295, 8.775, 12.23], [13.55, 11.493, 10.886], [9.976, 3.738, 4.215], [5.639, 13.811, 6.49], [5.902, 4.461, 10.459], [9.829, 4.422, 13.616], [9.254, 12.55, 3.986], [13.004, 0.053, 9.801], [3.954, 11.669, 1.456], [13.355, 4.728, 2.516], [0.669, 1.094, 2.694], [3.572, 7.923, 9.713], [9.57, 6.545, 1.477], [5.661, 6.474, 8.594], [12.25, 0.194, 6.094], [1.186, 8.675, 2.853], [8.057, 8.945, 3.335], [1.342, 12.724, 3.901], [12.288, 6.788, 4.022], [8.087, 1.912, 5.088], [13.96, 11.013, 2.223], [10.531, 8.997, 10.129], [12.003, 9.948, 5.904], [5.672, 1.977, 8.284], [13.452, 3.476, 9.176], [0.517, 10.443, 6.909], [6.563, 10.883, 4.805], [1.712, 8.04, 6.28]]}}, "structure_relaxed_by_dft": {"cubic_cell_side_angstrom": 14.034, "positions_angstrom": {"Ga": [[11.152, 10.861, 12.035], [7.072, 1.908, 1.112], [10.761, 7.913, 14.013], [2.841, 3.457, 5.334], [8.301, 13.121, 9.986], [11.166, 0.611, 11.959], [1.942, 2.028, 8.786], [3.78, 9.833, 2.471]], "Se": [[6.411, 4.289, 2.038], [9.344, 7.428, 12.125], [12.234, 0.645, 0.078], [2.845, 1.121, 10.831], [13.997, 3.175, 12.05], [11.189, 10.218, 0.316], [5.001, 8.06, 1.368], [3.598, 5.556, 4.302], [5.833, 10.539, 8.621], [5.914, 2.289, 13.046], [6.262, 13.969, 2.132], [6.184, 10.025, 12.405], [3.166, 11.332, 11.152], [4.056, 2.036, 3.794], [3.169, 4.282, 0.699], [1.51, 0.208, 7.274], [4.132, 10.098, 4.798], [9.599, 12.783, 12.03], [3.444, 3.565, 7.689], [1.661, 6.145, 9.359], [6.003, 6.038, 12.763], [6.121, 13.519, 10.859]], "Si": [[3.994, 10.323, 13.038], [0.803, 1.068, 11.742], [5.425, 11.37, 10.708], [5.35, 4.237, 13.995], [4.185, 4.023, 2.744]], "Te": [[13.515, 7.566, 9.843], [6.809, 3.879, 6.322], [9.659, 2.168, 1.184], [11.29, 3.848, 7.071], [9.583, 7.605, 6.288], [11.321, 12.212, 7.527], [3.066, 7.995, 13.658], [8.322, 12.591, 1.621], [13.744, 6.174, 6.275], [11.777, 13.864, 3.375], [12.973, 6.362, 13.665], [7.133, 6.839, 5.089], [8.329, 11.376, 8.069], [9.91, 2.763, 11.064], [0.546, 13.567, 13.708], [8.973, 1.384, 8.809], [3.59, 12.784, 7.794], [9.864, 5.918, 8.37], [0.271, 3.06, 4.721], [0.13, 8.594, 12.307], [13.335, 11.41, 10.645], [10.272, 3.755, 4.536], [5.6, 14.014, 6.455], [5.47, 4.744, 10.576], [9.485, 4.501, 13.791], [9.282, 12.629, 4.196], [13.022, 0.117, 10.069], [3.624, 11.889, 0.896], [13.774, 5.048, 2.1], [0.7, 1.069, 2.744], [3.319, 8.129, 9.143], [9.579, 6.478, 1.82], [5.699, 6.748, 8.79], [12.301, 0.362, 6.033], [1.303, 8.772, 2.319], [7.648, 8.806, 3.235], [1.394, 12.713, 4.179], [12.086, 6.403, 3.929], [8.216, 1.858, 5.0], [13.772, 11.123, 2.65], [10.479, 8.918, 10.412], [12.198, 10.048, 6.117], [5.995, 2.058, 8.324], [13.792, 3.44, 9.512], [0.877, 10.487, 6.607], [6.595, 10.794, 4.9], [1.687, 8.023, 5.532]]}}, "run_times": ["a learned potential's quench at 0.5 K/ps in LAMMPS, 4 melts to a run, 4 runs (400 to 401 atoms): 4,727 to 5,988 s each on 4 vCPUs (AMD EPYC, Intel Xeon).", "a learned potential's quench of 6 small cells in LAMMPS (82 atoms): 277 s on 4 vCPUs (AMD EPYC).", "r²SCAN-D3 relaxation, 6 runs (79 to 82 atoms): 312 to 990 s each on 16 vCPUs (AMD EPYC, Intel Xeon).", "r²SCAN-D3 single point, 6 runs (79 to 82 atoms): 10 to 57 s each on 16 vCPUs (AMD EPYC, Intel Xeon).", "HSE06 single point, 6 runs (79 to 82 atoms): 27 to 80 s each on 16 vCPUs (AMD EPYC, Intel Xeon)."]}